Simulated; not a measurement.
{"material": "amorphous Si₁₈Ge₁₂Te₃₉.₉Se₃₀.₁", "family": "chalcogenide glasses", "design": {"Ge": 12, "As": 0, "Sb": 0, "Si": 18, "Ga": 0, "chalcogens": {"Te": 57, "Se": 43}}, "nominal_atomic_percent": {"Si": 18, "Ge": 12, "Te": 39.9, "Se": 30.1}, "method": "One small cell of this glass, which a learned potential quenched from the melt. r²SCAN-D3 in the DFT code relaxed the atoms without spin, in a cell whose volume the potential had set, and HSE06 was run on the result. A gap lies between a cell's highest filled and lowest empty levels at Γ. The gap without tail states leaves about four orbitals per hundred atoms out of each band. The formation energy is from the elements' crystals, with no correction. The quench is many orders of magnitude faster than any real melt's, and the glass has no hydrogen or pores, so a deposited film may be denser or lighter. This composition may crystallise or unmix when it is really melted. In tests r²SCAN-D3 lowered the potential's resting cells by 20 to 75 meV/atom, so the potential's structures are approximate.", "check_against_measurements": "None of these values has been checked against measurements.", "atoms_in_the_cell": {"Ge": 10, "Se": 24, "Si": 15, "Te": 32}, "shows_crystalline_order": false, "formation_energy_ev_per_atom": -0.127, "r2scan_gap_ev": 0.961, "r2scan_gap_without_tail_states_ev": 1.485, "hse06_gap_ev": 1.337, "hse06_gap_without_tail_states_ev": 1.936, "relaxation": {"converged": true, "steps": 20, "energy_change_ev": -2.222, "largest_force_left_ev_per_angstrom": 0.053}, "structure_from_the_learned_potential": {"cubic_cell_side_angstrom": 14.108, "positions_angstrom": {"Ge": [[7.572, 10.273, 6.806], [7.967, 2.151, 2.211], [4.978, 1.027, 10.788], [2.678, 9.493, 12.369], [1.847, 5.89, 12.641], [10.874, 12.924, 1.873], [4.356, 11.64, 9.332], [6.212, 3.609, 6.276], [7.533, 13.376, 4.147], [9.377, 9.446, 13.805]], "Se": [[12.36, 10.098, 12.824], [8.842, 8.248, 7.273], [9.084, 12.663, 0.249], [6.355, 0.898, 12.733], [1.079, 9.117, 10.6], [5.83, 13.509, 9.263], [12.057, 10.872, 2.419], [1.43, 5.28, 10.328], [9.847, 2.135, 13.271], [4.718, 3.113, 9.561], [7.406, 4.331, 12.029], [2.679, 0.126, 4.957], [4.037, 3.204, 3.858], [7.172, 9.307, 0.849], [0.908, 11.056, 4.983], [8.03, 3.607, 4.453], [0.075, 7.126, 13.711], [8.78, 11.969, 8.007], [11.988, 10.019, 9.156], [2.064, 12.002, 8.736], [9.634, 6.966, 13.894], [9.016, 7.157, 3.457], [12.394, 14.059, 0.412], [11.287, 10.102, 5.751]], "Si": [[13.434, 4.665, 10.895], [8.052, 2.125, 11.845], [8.057, 7.292, 1.36], [7.318, 5.686, 3.81], [7.186, 6.736, 7.554], [0.493, 5.547, 5.843], [1.332, 8.877, 4.457], [6.459, 4.52, 9.974], [10.966, 11.387, 7.618], [4.673, 1.031, 4.308], [13.498, 8.279, 11.892], [2.088, 2.342, 4.767], [10.524, 14.04, 13.221], [12.774, 11.34, 4.528], [10.992, 10.747, 11.08]], "Te": [[13.468, 8.037, 3.168], [9.802, 0.58, 3.625], [1.824, 0.408, 9.004], [6.246, 5.545, 1.549], [8.707, 1.46, 9.559], [1.753, 7.595, 6.602], [1.912, 3.654, 13.904], [8.678, 9.851, 11.266], [1.382, 10.725, 0.176], [12.098, 13.634, 7.595], [2.598, 0.494, 11.621], [5.059, 9.939, 7.476], [10.994, 13.293, 10.853], [11.924, 6.684, 10.699], [7.591, 10.781, 4.247], [3.571, 11.025, 1.781], [5.761, 6.928, 9.646], [12.422, 2.731, 9.651], [5.844, 0.101, 2.262], [11.735, 3.21, 6.976], [0.102, 2.52, 3.263], [6.387, 0.602, 6.134], [1.622, 3.55, 6.946], [3.941, 7.303, 13.06], [4.799, 10.862, 11.758], [12.882, 13.836, 4.943], [5.642, 6.557, 5.526], [12.222, 5.872, 6.649], [8.253, 4.412, 8.118], [13.433, 3.29, 13.072], [3.526, 8.669, 3.199], [0.537, 5.399, 3.295]]}}, "structure_relaxed_by_dft": {"cubic_cell_side_angstrom": 14.108, "positions_angstrom": {"Ge": [[7.465, 10.389, 6.808], [7.814, 1.817, 2.094], [4.942, 1.394, 10.862], [2.828, 9.427, 12.401], [1.98, 5.855, 12.706], [9.766, 11.727, 1.419], [4.467, 11.853, 9.631], [6.222, 3.477, 6.34], [7.216, 13.091, 4.136], [9.464, 9.616, 13.877]], "Se": [[12.565, 10.039, 12.633], [8.698, 8.351, 7.156], [8.153, 12.763, 13.843], [6.095, 1.734, 12.905], [1.367, 8.937, 10.555], [6.023, 13.726, 9.654], [12.971, 10.791, 2.519], [1.608, 5.238, 10.427], [9.775, 2.055, 13.387], [4.845, 3.494, 9.656], [7.875, 4.807, 11.901], [2.386, 0.135, 4.747], [4.06, 3.041, 3.725], [7.221, 9.155, 0.777], [0.909, 11.03, 5.607], [7.96, 3.402, 4.429], [0.165, 7.086, 13.644], [8.721, 12.133, 7.872], [11.936, 10.122, 8.941], [2.119, 11.971, 9.16], [10.205, 7.283, 0.237], [8.962, 7.056, 3.651], [11.635, 13.189, 0.524], [11.134, 10.462, 5.511]], "Si": [[13.556, 4.679, 10.859], [8.038, 2.486, 11.9], [8.309, 7.284, 1.431], [7.311, 5.51, 3.773], [7.074, 6.828, 7.491], [0.692, 5.481, 5.841], [1.265, 8.969, 4.706], [6.641, 4.84, 9.992], [10.909, 11.561, 7.484], [4.494, 0.84, 4.213], [13.645, 8.208, 11.766], [2.042, 2.392, 4.678], [10.02, 13.847, 13.217], [12.992, 11.491, 4.662], [11.078, 10.745, 10.973]], "Te": [[13.433, 8.312, 3.185], [9.396, 0.128, 3.477], [2.096, 0.346, 8.641], [6.582, 5.384, 1.397], [8.473, 1.649, 9.657], [1.674, 7.578, 6.779], [1.878, 3.655, 14.037], [8.882, 9.627, 11.281], [1.502, 10.682, 0.156], [12.318, 13.662, 7.586], [2.38, 1.193, 11.215], [4.97, 10.401, 7.473], [11.073, 13.274, 10.928], [12.059, 6.672, 10.537], [7.357, 10.515, 4.201], [3.603, 10.828, 1.849], [5.651, 7.136, 9.546], [12.677, 2.646, 9.758], [5.605, 13.956, 2.162], [11.852, 3.035, 7.049], [0.011, 2.952, 3.327], [6.034, 0.248, 6.121], [1.91, 3.543, 6.926], [4.08, 7.228, 13.142], [4.973, 10.794, 11.92], [12.763, 13.981, 4.871], [5.514, 6.197, 5.52], [12.337, 5.615, 6.418], [8.268, 4.598, 8.015], [13.41, 3.319, 13.043], [3.468, 8.645, 3.543], [1.192, 5.455, 3.317]]}}, "run_times": ["a learned potential's quench at 0.5 K/ps in LAMMPS, 4 melts to a run, 4 runs (399 to 401 atoms): 3,980 to 7,188 s each on 4 vCPUs (AMD EPYC, Intel Xeon).", "a learned potential's quench of 6 small cells in LAMMPS (80 atoms): 195 s on 4 vCPUs (AMD EPYC).", "r²SCAN-D3 relaxation, 6 runs (78 to 81 atoms): 187 to 409 s each on 16 vCPUs (AMD EPYC, Intel Xeon).", "r²SCAN-D3 single point, 6 runs (78 to 81 atoms): 9 to 17 s each on 16 vCPUs (AMD EPYC).", "HSE06 single point, 6 runs (78 to 81 atoms): 42 to 107 s each on 16 vCPUs (AMD EPYC, Intel Xeon)."]}